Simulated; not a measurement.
{"film": "amorphous InGaZnO₄ of low density (4.75 g/cm³)", "defect": "a doubly ionised oxygen vacancy", "series": "Oxygen vacancies in whole cells of amorphous In–Ga–Zn oxides, from film to film", "method": "Plane-wave PAW DFT in our DFT code, at the one k-point (¼, ¼, ¼) and at the film's own fixed lattice. r²SCAN found the structures, with the middle of a smooth cutoff at 330 eV in the searches and then at 540 eV. HSE06, DD-PBE0 and HISS are single points at those structures, at 510 eV. DD-PBE0 has 1/ε∞ = 0.337 of exact exchange, by the film's calculated ε∞, and HISS is a double range-separated hybrid. An even number of electrons was relaxed without spin, and then tested for a lower magnetic state in r²SCAN, but not in the hybrids. \"HSE06, relaxed\" has each structure converged again in HSE06. The search alone was at the k-point (½, ½, ½). A site is named by the metals about its O in the perfect film. A vacancy's site is the O's place that is left over when all O are matched to those by the least movement. The vacancy was relaxed at every O, and again with each near O halfway into it. Further starts came from a learned potential, which relaxed nine hard shakes at every O, and annealed the 16 lowest sites for 16 ps at up to 900 K. The neutral vacancy was relaxed at every O and about the lowest ionised forms, with metals drawn together, but had no anneal of its own, which may raise the level. A neutral form counts only if it keeps its electrons, though one that gives them to the conduction band may lie lower. A minimum or a hop wasn't kept if its atoms that move over 0.5 Å (16 or more, for a neutral form) form a chain across the cell, and so join their own images. A glass can relax for good when it's disturbed. So at low or limiting minima the defect was undone and the film relaxed, and any gain of over 0.05 eV was added back there, and at each minimum that is nearer to that film than to the first. That test can miss a gain, so a low site may still owe some of its depth to one. It can also find a gain that a form hadn't taken, which puts that form too high. A vacancy's O was put back in its own place and in other holes, 24 of them for the lowest sites. Hops between those minima were then tried in rounds, the likeliest to carry the flow first, by nudged elastic bands, and each saddle was converged and relaxed down both sides. It gets the lesser of their gains, and lies no lower than either. A converged elastic band also joins its own ends, at its top, and a low one that failed to was run longer, with twice the images. A band can step over a narrow saddle or a gain, or pass through a minimum or a hop that spans the cell, and so may join its ends too low. A minimum's chain across the cell was counted from the first film. But once the search had ended, up to two refused minima of charge +2 were tested further, if they lay over 0.05 eV under the lowest and had no chain as counted from a film that had relaxed for good. Each was kept if it stayed that low after more tests for a gain, and also after allowing for its change against plain vacancies in a cell four times as large. A gain that those tests found was also added back at any kept minimum that is nearer to its film than to every earlier one. The long-range barrier is the top of the lowest way that was found from a site to its own periodic image, over the cell's lowest site, without the zero-point energy. The diffusivity D is that of one defect in equilibrium on the whole periodic network, as the mean of three axes. The search aims at the lowest way in any direction, so D is often that of one channel, which repeats from cell to cell. Rates are from harmonic transition-state theory with quantum modes and no thermal expansion, times Skodje and Truhlar's tunnelling factor for a parabolic barrier. A prefactor is one saddle's rate divided by exp(−barrier/kT), so it includes the zero-point energy, which the barrier leaves out. Every method's rate has r²SCAN's prefactor, in which any other mode within 15 cm⁻¹ of zero counts as 15. The modes are the whole cell's, at the search's settings. A site's share of the time includes its vibrations' free energy, and a rate from the lowest site counts only for that site's share. Only the sites and saddles that matter most were converged at 540 eV, and have their own hybrids and modes. The rest keep the search's energies, moved as those moved on average, though a hybrid can reorder them by a few tenths of an eV. A linear fit of ours, of the hybrids' energies to interatomic distances, then picked any further minima of charge +2 that a hybrid might put under the lowest, and up to three of those were converged too. One was passed over if it lay in another relaxed film, or if its own or a neighbour's undoing showed a gain in r²SCAN, or by that fit one of over half its depth in a hybrid. No value is the fit's. It also picked saddles to converge, where their assumed heights made a hybrid's way across seem too low or too high. A step's free energy is never taken as lower than that of either end. Where unconverged minima more than halved D in that way, the weightiest were converged too. A missed hop would make D too low, and a missed deeper site too high. A real film also has rarer and deeper sites than one cell, and other defects that trap, so fewer defects should move more slowly there. A formation energy has the Fermi level at the same method's conduction edge, with the atoms at rest, counts O from ½O₂ and H from ½H₂, and has Kumagai and Oba's correction for a charge's images, as the mean over the cell's converged structures at that charge. The level is the Fermi level at which the lowest forms that were found at the two charges tie, wherever they lie in the cell. It's counted from that edge, so one in the gap is negative. D is the vacancy's, as the net flow of O that it carries, and not a tracer's. D at the edge is for the Fermi level at the conduction edge, if the ionised vacancy freely becomes the cell's lowest neutral one, which is assumed not to move. That one's hops would raise it, and a lower neutral form would lower it. It leaves out the charge +1, and the change in vibrations between those two. In, Ga and Zn count as bonded to O within 2.65, 2.35 and 2.5 Å, and to H within 2.45, 2.2 and 2.25. A bond to O is broken or made if it passes that by 0.15 Å on both sides.", "film's_making": "The film is modelled by 8 cubic, periodic and stoichiometric cells of 168 atoms, with no surface and no hydrogen of their own. A learned potential cooled each from a melt, at 10 K/ps from 1,900 to 700 K, in a swollen box that it then released, which left it less dense, with wider voids. r²SCAN relaxed the cells to zero pressure, though a cube keeps a shear stress of about 1 GPa, and aged them: it put a vacancy (neutral, and +2) or a proton at each O, or a hydride beside each metal atom, relaxed, undid that and relaxed again, and kept any form that was over 0.04 eV lower with no O–O or metal–metal bond. A wider search can still find lower ones. A sputtered or ALD film isn't made so, and its structure may differ.", "known_errors": "An ionised vacancy's change fills much of so small a cell, so one cell's figures are rough. In six cells of different compositions, r²SCAN's search went on with more starts at every O, about 65% more hops and a longer anneal at 1,000 K. That found a lower way across in three, by 0.10 to 0.32 eV, and moved the barrier by 0.13 eV (root mean square; 9%) and D at 300 °C by 0.9 of a decade. In 12 cells the lowest site and the two weightiest saddles were converged again in a cell eight times as large, in r²SCAN at the lower cutoff and with no new search. The heights of 19 saddles moved by 0.27 eV (root mean square; 19% of the mean barrier), and by up to 0.8, while 5 didn't converge. None of those cells was of lowered density. A minimum that is nearer to several relaxed films than to the first takes the greatest of their gains, which may be too much. At the search's own sites every method takes r²SCAN's gain, which the lowest has in about a third of the cells. Some of a site's depth in a hybrid may be a gain of the film's that r²SCAN lacks. The remaining tests were of single hops in such films. At the full cutoff and with opposite finite differences, 12 hops' r²SCAN prefactors moved by 0.08 of a decade (root mean square; 20%), but the harmonic approximation itself wasn't tested. At the same structures, 31 r²SCAN barriers differed in VASP by 0.05 eV (root mean square; 6%). Against the RPA at the same structures, 36 barriers of defects with H were on average 12% lower in r²SCAN, and 7 to 8% in HSE06 and DD-PBE0, while HISS's scattered by 12%. For 24 of bare vacancies, the root mean square difference was 5% in HSE06 and DD-PBE0, 10% in r²SCAN and 14% in HISS.", "lab_check": "We found no measured barrier or rate that is known to be this defect's, so these values are unchecked. Models of films' anneals and transistors' drift that were built on like calculations have missed their tests against measurements.", "cell": {"name": "cell 6", "atoms": "In24 Ga24 Zn24 O96", "side_Å": 13.84, "film's_density_g/cm³": 4.75, "defects_per_cm³": "4e+20"}, "search": "668 relaxations and 630 tried hops gave 547 minima and 337 saddles that were kept. Of those, 4 sites and 8 tops were converged at 540 eV and kept, which in r²SCAN at 300 °C have 100% of the defect's time and 77% of the resistance. The main ones are given.", "lowest_sites": [{"site": "O 163 (InZn3)", "film's_change": {"furthest_move": "Zn by 1.88 Å", "move_over_0.5_Å": "4 Zn, 4 O and 2 In", "bonds_broken": "2 In–O and 3 Zn–O", "bonds_made": "2 In–O, 1 Ga–O and 4 Zn–O"}, "over_the_lowest_eV": {"r²SCAN": 0.0, "HSE06": 0.11, "DD-PBE0": 0.21, "HISS": 0.33, "HSE06, relaxed": 0.12}, "share_of_the_defect's_time_in_r²SCAN": {"100 °C": "94%", "400 °C": "75%"}}, {"site": "O 111 (In2Zn)", "film's_change": {"furthest_move": "Zn by 1.42 Å", "move_over_0.5_Å": "4 Zn, 2 O and 1 In", "bonds_broken": "3 Zn–O", "bonds_made": "1 In–O and 2 Zn–O"}, "over_the_lowest_eV": {"r²SCAN": 0.07, "HSE06": 0.0, "DD-PBE0": 0.0, "HISS": 0.0, "HSE06, relaxed": 0.0}, "share_of_the_defect's_time_in_r²SCAN": {"100 °C": "6%", "400 °C": "23%"}}], "lowest_way_across_in_r²SCAN": {"steps": 15, "sites": "O 155 (In3Ga), O 73 (InGaZn2), O 121 (InGa2), O 91 (InGaZn), O 79 (InZn2), O 163 (InZn3), O 155 (In3Ga)"}, "limiting_steps": [{"step": "O moves into the vacancy", "top": "a saddle", "sites": ["In2Zn2", "InGaZn2"], "O_moves_Å": 2.11, "film's_change": {"furthest_move": "O by 2.11 Å", "move_over_0.5_Å": "6 O and 1 In", "bonds_broken": "3 In–O and 1 Ga–O", "bonds_made": "2 In–O, 1 Ga–O and 1 Zn–O"}, "moving_O's_metals": "Zn at 1.83 Å (4 O), Ga at 2.03 Å (5 O), In at 2.06 Å (5 O)", "atoms_within_3.5_Å_of_the_moving_O_xyz": "O 0.00 0.00 0.00; Zn 0.41 1.31 -1.21; Ga -0.24 0.35 1.99; In -0.03 -2.05 -0.13; O -1.10 -1.35 1.73; O -1.81 1.35 1.41; In -2.68 0.04 0.10; O 1.80 0.57 2.09; O -1.29 1.70 -1.93; Zn 2.67 1.30 0.42; O 1.29 -2.06 -1.85; O 1.67 2.84 -0.49", "imaginary_wavenumber_cm⁻¹": 111, "over_the_lowest_site_eV": {"r²SCAN": 1.92, "HSE06": 2.01, "DD-PBE0": 2.29, "HISS": 2.53, "HSE06, relaxed": 1.97}, "prefactor_from_r²SCAN's_lowest_site_THz": {"100 °C": 1400.0, "200 °C": 1300.0, "300 °C": 1200.0, "400 °C": 1200.0}, "share_of_the_network's_resistance_in_r²SCAN": {"100 °C": "6%", "400 °C": "49%"}}, {"step": "O moves into the vacancy", "top": "a saddle", "sites": ["InZn3", "InZn2"], "O_moves_Å": 1.79, "film's_change": {"furthest_move": "O by 1.79 Å", "move_over_0.5_Å": "2 O and 4 Zn", "bonds_broken": "3 Zn–O", "bonds_made": "3 Zn–O"}, "moving_O's_metals": "Zn at 1.96 Å (4 O), In at 2.02 Å (4 O), Zn at 2.12 Å (4 O)", "atoms_within_3.5_Å_of_the_moving_O_xyz": "O 0.00 0.00 0.00; Zn 0.42 0.32 1.89; In -1.39 0.17 -1.45; Zn -0.09 -2.10 0.27; O 0.62 -1.55 2.04; O -1.64 -1.90 -1.09; Zn 2.59 1.09 -0.09; O 1.89 1.52 1.62; O -0.40 0.33 -3.23; Zn -2.34 1.01 2.09; O -0.74 1.92 2.65", "imaginary_wavenumber_cm⁻¹": 78, "over_the_lowest_site_eV": {"r²SCAN": 1.59, "HSE06": 1.77, "DD-PBE0": 1.93, "HISS": 2.15, "HSE06, relaxed": 1.78}, "prefactor_from_r²SCAN's_lowest_site_THz": {"100 °C": 2.4, "200 °C": 2.2, "300 °C": 2.1, "400 °C": 2.1}, "share_of_the_network's_resistance_in_r²SCAN": {"100 °C": "30%", "400 °C": "7%"}}, {"step": "the film rearranges about the defect", "top": "a saddle", "sites": ["In3Ga"], "O_moves_Å": 0.78, "film's_change": {"furthest_move": "Zn by 1.61 Å", "move_over_0.5_Å": "2 Zn, 5 O and 1 Ga", "bonds_broken": "1 Ga–O and 2 Zn–O", "bonds_made": "2 In–O and 2 Zn–O"}, "moving_O's_metals": "Ga at 1.83 Å (4 O), In at 2.11 Å (6 O), In at 2.42 Å (5 O)", "atoms_within_3.5_Å_of_the_moving_O_xyz": "O 0.00 0.00 0.00; Ga 1.69 0.51 -0.50; In -1.49 1.39 0.55; In 0.68 -0.18 2.32; Ga -1.53 -0.70 -1.85; O 2.34 0.59 1.25; O -1.37 0.17 2.39; O 0.16 -1.47 -2.44; O -2.81 -0.06 -0.55; O 1.61 2.25 -1.11; O 2.76 -0.69 -1.46; O -1.40 2.59 -1.30", "imaginary_wavenumber_cm⁻¹": 96, "over_the_lowest_site_eV": {"r²SCAN": 1.7, "HSE06": 1.92, "DD-PBE0": 2.13, "HISS": 2.34, "HSE06, relaxed": 1.9}, "prefactor_from_r²SCAN's_lowest_site_THz": {"100 °C": 37.0, "200 °C": 33.0, "300 °C": 31.0, "400 °C": 29.0}, "share_of_the_network's_resistance_in_r²SCAN": {"100 °C": "29%", "400 °C": "5%"}}, {"step": "the film rearranges about the defect", "top": "a saddle", "sites": ["In3Ga"], "O_moves_Å": 0.52, "film's_change": {"furthest_move": "Zn by 1.10 Å", "move_over_0.5_Å": "2 Zn and 1 O", "bonds_broken": "1 Ga–O and 1 Zn–O", "bonds_made": "1 Zn–O"}, "moving_O's_metals": "Ga at 1.82 Å (4 O), Zn at 2.08 Å (5 O), In at 2.13 Å (5 O)", "atoms_within_3.5_Å_of_the_moving_O_xyz": "O 0.00 0.00 0.00; Ga 0.24 0.19 -1.79; Zn 0.96 -1.03 1.53; In 0.61 1.94 0.65; O 0.71 2.08 -1.60; O 0.86 0.84 2.47; O 1.67 -2.28 0.08; Zn -2.03 -1.44 1.35; O -1.48 0.55 -2.54; O -1.64 -2.50 -0.12; O -0.63 -1.51 2.68; O -1.12 3.07 0.15; O 3.03 0.19 -1.39; O 1.05 -0.63 -3.24; In -1.47 2.55 -1.88", "imaginary_wavenumber_cm⁻¹": 38, "over_the_lowest_site_eV": {"r²SCAN": 1.66, "HSE06": 1.87, "DD-PBE0": 2.07, "HISS": 2.27, "HSE06, relaxed": 1.87}, "prefactor_from_r²SCAN's_lowest_site_THz": {"100 °C": 17.0, "200 °C": 15.0, "300 °C": 14.0, "400 °C": 14.0}, "share_of_the_network's_resistance_in_r²SCAN": {"100 °C": "8%", "400 °C": "2%"}, "sets_the_barrier_in": ["r²SCAN"]}, {"step": "the film rearranges about the defect", "top": "a saddle", "sites": ["In3Ga"], "O_moves_Å": 1.9, "film's_change": {"furthest_move": "O by 1.90 Å", "move_over_0.5_Å": "3 O and 1 Zn", "bonds_broken": "1 In–O and 1 Zn–O", "bonds_made": "2 In–O, 1 Ga–O and 1 Zn–O"}, "moving_O's_metals": "Ga at 1.80 Å (4 O), Zn at 1.88 Å (4 O), Zn at 1.96 Å (5 O)", "atoms_within_3.5_Å_of_the_moving_O_xyz": "O 0.00 0.00 0.00; Ga -0.95 -0.05 1.53; Zn -0.93 -0.44 -1.57; Zn 1.94 0.28 0.07; O 1.52 -0.30 2.15; O -0.66 1.80 2.03; O 1.55 2.27 -0.75; O -1.97 -1.92 -0.82; O 0.43 0.24 -2.89; O -2.82 0.23 1.00; O 2.65 -1.09 -1.12; In 0.14 3.07 0.59; Ga 1.03 1.95 -2.47; O -2.56 0.49 -2.04", "imaginary_wavenumber_cm⁻¹": 71, "over_the_lowest_site_eV": {"r²SCAN": 1.94, "HSE06": 1.8, "DD-PBE0": 1.96, "HISS": 2.06, "HSE06, relaxed": 1.8}, "prefactor_from_r²SCAN's_lowest_site_THz": {"100 °C": 22.0, "200 °C": 27.0, "300 °C": 30.0, "400 °C": 33.0}, "share_of_the_network's_resistance_in_r²SCAN": {"100 °C": "0%", "400 °C": "1%"}, "sets_the_barrier_in": ["HSE06", "DD-PBE0", "HISS", "HSE06, relaxed"]}], "long-range_barrier_eV": {"r²SCAN": 1.66, "HSE06": 1.8, "DD-PBE0": 1.97, "HISS": 2.06, "HSE06, relaxed": 1.79}, "its_range_across_methods": {"eV": 0.4, "percent_of_their_mean": 21}, "that_barrier_plus_the_lowest_site's_formation_energy_eV": {"r²SCAN": 4.23, "HSE06": 4.55, "DD-PBE0": 5.89, "HISS": 5.45, "HSE06, relaxed": 4.61}, "plainly_relaxed_vacancies_over_the_lowest_site_in_r²SCAN_eV": {"least": 0.39, "median": 1.9}, "level_(+2/0)_between_the_lowest_forms,_from_the_conduction_edge_eV": {"r²SCAN": 0.02, "HSE06": -0.15, "DD-PBE0": -0.69, "HISS": -0.3, "HSE06, relaxed": -0.19}, "diffusivity": {"100 °C": {"log10_of_D_in_cm²/s": {"r²SCAN": -23.7, "HSE06": -24.6, "DD-PBE0": -27.0, "HISS": -28.4, "HSE06, relaxed": -24.5}, "range_in_decades": 4.6, "log10_of_D_at_the_edge": {"r²SCAN": -23.9, "HSE06": -28.7, "DD-PBE0": -45.6, "HISS": -36.6, "HSE06, relaxed": -29.7}}, "200 °C": {"log10_of_D_in_cm²/s": {"r²SCAN": -19.0, "HSE06": -19.5, "DD-PBE0": -21.4, "HISS": -22.5}, "range_in_decades": 3.6, "log10_of_D_at_the_edge": {"r²SCAN": -19.1, "HSE06": -22.7, "DD-PBE0": -36.1, "HISS": -29.0, "HSE06, relaxed": -23.4}}, "300 °C": {"log10_of_D_in_cm²/s": {"r²SCAN": -15.8, "HSE06": -16.1, "DD-PBE0": -17.7, "HSE06, relaxed": -16.0}, "range_in_decades": 3.0}, "400 °C": {"log10_of_D_in_cm²/s": {"r²SCAN": -13.5, "HSE06": -13.7, "DD-PBE0": -15.2, "HISS": -16.0, "HSE06, relaxed": -13.6}, "range_in_decades": 2.6, "log10_of_D_at_the_edge": {"r²SCAN": -13.6, "DD-PBE0": -25.4, "HISS": -20.6, "HSE06, relaxed": -16.4}}}, "Arrhenius_fit_of_D": {"activation_energy_eV": {"r²SCAN": 1.71, "HSE06": 1.81, "DD-PBE0": 1.97, "HISS": 2.05, "HSE06, relaxed": 1.81}, "log10_of_D0_in_cm²/s": {"r²SCAN": -0.7, "HSE06": -0.1, "DD-PBE0": -0.4, "HISS": -0.7, "HSE06, relaxed": 0.0}}, "notes": ["The defect was undone at 52 minima of charge +2, and gains of up to 0.24 eV were added back at 10 of all 547.", "At 1 of the converged sites and tops the run in relaxed HSE06 failed or moved away, so the HSE06 single point stands in, plus the others' mean change on relaxing."], "run_times": ["rough r²SCAN relaxations of a search, in our DFT code, 186 runs (168 atoms): 58 to 1,768 s each on 4 vCPUs (AMD EPYC, Intel Xeon).", "rough r²SCAN searches for saddles, from guesses or nudged elastic bands, with their descents, in our DFT code, 250 runs (167 atoms): 282 to 5,245 s each on 4 vCPUs (AMD EPYC, Intel Xeon).", "r²SCAN relaxation and single point, in our DFT code, 4 runs (167 atoms): 173 to 513 s each on 8 vCPUs (AMD EPYC, Intel Xeon).", "single points in HSE06, DD-PBE0, HISS, with the search for lower states, in our DFT code, 12 runs (167 atoms): 44 to 60 s each on one H100.", "HSE06 relaxation and single point, in our DFT code, 4 runs (167 atoms): 25 to 29 s each on one H100.", "the whole cell's rough r²SCAN force constants, by finite differences, in our DFT code, 12 runs (167 atoms): 145 to 196 s each on one H100.", "r²SCAN saddle search and single point, in our DFT code, 8 runs (167 atoms): 240 to 662 s each on 8 vCPUs (AMD EPYC, Intel Xeon).", "HSE06 saddle search and single point, in our DFT code, 7 runs (167 atoms): 33 to 46 s each on one H100.", "the molecule O₂ in each method, in our DFT code (2 atoms): 75 s on one H200."]}